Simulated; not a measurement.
{"property": "ideal tensile strength", "host": "VC", "host_structure": "rock-salt", "load": "tension along [1 1 1]", "series": ["Ideal strengths of rock-salt VC", "The ideal strength of rock-salt crystals in tension along [1 1 1]"], "definition": "The crystal is stretched along [1 1 1], which is z, with its atoms and the other five stresses relaxed. The x axis is along [1 -1 0]. The ideal strength is the first peak of the true stress against the engineering strain, along a path that keeps the cell's periodicity and the symmetry that the load leaves. It is an upper bound for a crystal with no defects, and real ones usually fail far below it.", "method": "r²SCAN, PBEsol and RPBE each relaxed the crystal and followed its own path, in VASP 6.6.1 (a patched build), in a cell of 2 atoms with 8,000 k-points and Methfessel–Paxton smearing of 0.2 eV. All values are from plane waves to 600 eV and the PAW datasets V_sv_GW and C_GW_new. Stresses were corrected for the basis's Pulay stress. An optimiser of ours relaxed whatever the load's symmetry leaves free, until what was left should change the stress by about 1% or 0.02 GPa, though a point, even the peak, can be some 6% high where the crystal is about to give way. The highest point was then nudged, within that symmetry, and relaxed again more tightly. A fall of under 2% or 0.12 GPa isn't counted as a peak. The peak is the highest calculated point, so its strain can be off by half a step, and its stress can be about 2% low. The runs had no spin. r²SCAN's path was tested near its highest stress, and further back if it was unstable there. The test took the phonons by finite displacements (Phonopy), at the 16 wavevectors of a supercell of 32 atoms with 216 k-points, and long waves in every direction from the elastic constants under that stress. It misses instabilities at other wavevectors, and any that has healed by that strain. Wavevectors are in the conventional cell's reciprocal vectors. There is no spin–orbit coupling, zero-point motion or temperature.", "known_errors": "On the cases calculated so far, the main method missed its check against published measurements, most of them taken from abstracts or at second hand: the limit in tension should be at least the strength of the best whiskers, nanowires and sheets, and was 2.4 times that at the median of 31 axes. But it was over 10% below in 5, mostly fcc metals along [1 1 0], whose measurements are themselves doubtful. Over all, the order was right in 84% of the pairs whose measurements differ by over 30%. In a sample of cases, a finer k-mesh with less smearing moved most peaks by under 1%, but several metals' by up to 7%. Where a curve pauses, the mesh can also decide whether that pause counts as the first peak, and so change the value severalfold. Single points in a second code, our DFT code, on the same structures gave most peak stresses within 2%, and all over 1 GPa within 6%. A metal's first slope is less certain than its peak. ", "doubts": ["Some of these results are doubtful; see the notes after them."], "peak_stress_GPa": {"r2SCAN": 86.0, "PBEsol": 82.0, "RPBE": 76.3}, "agreement": "The methods span 9.7 GPa, or 12% of their mean size.", "strain_at_the_peak_percent": {"r2SCAN": 35.0, "PBEsol": 35.0, "RPBE": 35.0}, "how_the_path_ends": {"r2SCAN, PBEsol and RPBE": "The stress passes through a smooth peak."}, "earlier_instability": "In r²SCAN the path becomes unstable at about 9.6% strain and 44.4 GPa, which is 52% of its highest stress, by a soft phonon at q = (0, 0.5, -0.5). Beyond that the crystal would leave this path. It may fail there, or turn into a less symmetric form that carries more, which wasn't followed.", "peak_stress_over_modulus_under_this_load_r2SCAN": 0.168, "unstrained_crystal": {"space_group": "Fm-3m (225)", "conventional_cell_to_which_the_indices_refer": {"r2SCAN": {"a_ang": 4.145}, "PBEsol": {"a_ang": 4.118}, "RPBE": {"a_ang": 4.179}}, "modulus_under_this_load_from_the_elastic_constants_r2SCAN_GPa": 511, "the_same_from_a_parabola_through_the_path's_first_three_points_r2SCAN_GPa": 509, "structure_r2SCAN": {"cell_ang": [[-1.465, -0.846, 2.393], [1.465, -0.846, 2.393], [0.0, 1.692, 2.393]], "atoms_ang": ["V 0.000 0.000 0.000", "C 0.000 0.000 3.589"]}}, "path_r2SCAN": {"columns": ["strain_percent", "stress_GPa", "energy_meV_per_atom", "volume_change_percent", "strain_along_x_percent", "strain_along_y_percent", "the_V–C_bond_that_stretches_most_ang"], "rows": ["0.0 | 0.01 | 0.0 | 0.0 | 0.0 | 0.0 | 2.072", "1.0 | 5.08 | 1.4 | 0.5 | -0.2 | -0.2 | 2.076", "2.5 | 12.7 | 8.7 | 1.4 | -0.6 | -0.6 | 2.082", "5.0 | 24.8 | 34.4 | 2.8 | -1.0 | -1.0 | 2.093", "7.5 | 36.0 | 75.5 | 4.3 | -1.5 | -1.5 | 2.105", "10.0 | 46.1 | 130.5 | 5.8 | -1.9 | -1.9 | 2.118", "12.5 | 55.2 | 197.8 | 7.3 | -2.3 | -2.3 | 2.131", "15.0 | 63.2 | 275.8 | 8.8 | -2.7 | -2.7 | 2.145", "17.5 | 69.7 | 362.8 | 10.2 | -3.2 | -3.2 | 2.159", "20.0 | 74.3 | 456.0 | 11.4 | -3.7 | -3.7 | 2.172", "22.5 | 77.5 | 553.1 | 12.1 | -4.3 | -4.3 | 2.184", "25.0 | 80.3 | 652.8 | 12.8 | -5.0 | -5.0 | 2.195", "27.5 | 83.0 | 754.9 | 13.7 | -5.6 | -5.6 | 2.209", "30.0 | 84.9 | 858.5 | 14.7 | -6.1 | -6.1 | 2.224", "32.5 | 86.0 | 962.3 | 15.3 | -6.7 | -6.7 | 2.237", "35.0 | 86.0 | 1065.5 | 15.6 | -7.5 | -7.5 | 2.25", "37.5 | 84.2 | 1165.9 | 15.8 | -8.2 | -8.2 | 2.262"]}, "tests_of_stability_r2SCAN": {"columns": ["strain_percent", "lowest_phonon", "stiffness_of_the_softest_long_wave_GPa"], "rows": ["5.0 | 3.67 THz at q = (0, 0.5, -0.5) | 179.7", "7.5 | 2.57 THz at q = (0, 0.5, -0.5) | 155.1", "10.0 | 1.13i THz at q = (0, 0.5, -0.5) | 127.8", "17.5 | 4.88i THz at q = (0, 0.5, -0.5) | 26.7", "27.5 | 5.98i THz at q = (0, 0.5, -0.5) | -37.5"]}, "path_PBEsol_strain_percent_and_stress_GPa": "0.0 0.02; 1.0 4.87; 2.5 12.1; 5.0 23.7; 7.5 34.4; 10.0 44.1; 12.5 52.8; 15.0 60.2; 17.5 65.6; 20.0 69.1; 22.5 72.0; 25.0 75.3; 27.5 78.2; 30.0 80.2; 32.5 81.6; 35.0 82.0; 37.5 80.8; 40.0 78.3", "path_RPBE_strain_percent_and_stress_GPa": "0.0 0.02; 1.0 4.53; 2.5 11.3; 5.0 21.9; 7.5 31.8; 10.0 40.7; 12.5 48.7; 15.0 55.5; 17.5 60.8; 20.0 64.4; 22.5 67.2; 25.0 70.0; 27.5 72.6; 30.0 74.5; 32.5 75.8; 35.0 76.3; 37.5 75.6; 40.0 73.7", "at_the_highest_stress_r2SCAN": {"space_group": "R-3m (166)", "stresses_xx_yy_zz_yz_xz_xy_GPa_tension_positive": [-0.02, -0.02, 86.0, 0.0, 0.0, 0.0], "bonds_in_the_cell_with_their_lengths_unstrained_and_here_ang": ["6 V–C: 2.07 to 2.25"], "structure": {"cell_ang": [[-1.356, -0.783, 3.23], [1.356, -0.783, 3.23], [0.0, 1.566, 3.23]], "atoms_ang": ["V 0.000 0.000 0.000", "C 0.000 0.000 4.846"]}}, "notes_on_the_results": {"doubts": ["At the highest stress, r²SCAN has a state with moments of up to 0.7 μB that is 11.9 meV an atom lower. On the same structure its stress is about 87.0 GPa, against 86.0 without spin."]}, "run_times": ["r²SCAN relaxation of the crystal, in VASP (2 atoms): 183 s on 16 vCPUs (AMD EPYC).", "r²SCAN relaxations along the path, in VASP (2 atoms): 1,214 s on 16 vCPUs (AMD EPYC).", "r²SCAN single point at the peak, and a trial of moments, in VASP (2 atoms): 202 s on 16 vCPUs (AMD EPYC).", "r²SCAN phonons and stiffness of the unstrained crystal, in VASP (32 atoms): 2,044 s on 32 vCPUs (Intel Xeon).", "r²SCAN phonons and stiffness of the strained crystal, in VASP, 5 runs (32 atoms): 2,358 to 3,540 s each on 32 vCPUs (AMD EPYC, Intel Xeon).", "PBEsol relaxation of the crystal, in VASP (2 atoms): 30 s on 16 vCPUs (Intel Xeon).", "PBEsol relaxations along the path, in VASP (2 atoms): 759 s on 16 vCPUs (AMD EPYC).", "RPBE relaxation of the crystal, in VASP (2 atoms): 38 s on 16 vCPUs (AMD EPYC).", "RPBE relaxations along the path, in VASP (2 atoms): 465 s on 16 vCPUs (AMD EPYC)."]}